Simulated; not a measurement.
{"material": "P2₁2₁2₁ KAs(001) on I4₁/amd ScVO₄(100)", "family": "junctions of semiconductors and insulators", "design": {"substrate": "ScVO4", "film": "KAs", "fit": 1}, "method": "One abrupt interface between two stoichiometric slabs in vacuum, at 0 K, with the film strained to the substrate. Indices are on the axes of each space group's standard setting. Each crystal was relaxed beforehand in r²SCAN+rVV10 in VASP. The learned potential PET-MAD ranked its faces and endings, and with D3 chose the arrangement, and but for magnetic metals and some other magnets set the film's thinning and inner displacements and each slab's far face, which DFT holds as they are. r²SCAN+rVV10 in our DFT code (PAW, 480 eV, dipole correction) relaxed up to 6 Å on each side of the interface, and the same atoms of each slab alone, for up to three pairs of endings. The values are those of the pair with the highest work of separation less the cost of its two cuts, which is the potential's. Band edges are those of the unstrained bulk crystals in HSE06, plus any spin–orbit shift from r²SCAN in VASP, lined up by the atoms' potentials in each slab's middle, and followed to the interface along any field there.", "check_against_measurements": {"summary": "The valence offsets were compared with published measurements on 103 pairs, whatever face was measured, and the conduction offsets on 40, many of them derived from measured gaps. They were 0.91 and 0.93 eV off (root mean square). Half of the valence offsets were within 0.38 eV, but 19 missed by over 1 eV, and the worst by 3.9 eV. Sorted afterwards, those with a face that is said to be made neutral by a partly filled plane, or with a warning of a field, did no better than predicting no change, and those with a gap of over 6 eV were about 1.2 eV off. The work and the dipole are unchecked. About a fifth of the library was added after this comparison: most of its magnets, ordered alloys and semimetals, every crystal of over 24 atoms, and those with Pr, Nd or a noble gas.", "properties": {"valence offset": {"bar": "missed, with a mean error in a change of 0.92 eV, against a bar of 0.35 and 1.76 for predicting no change", "least_change_taken_as_resolved": "0.95 eV"}, "conduction offset": {"bar": "missed, with a mean error in a change of 0.70 eV, against a bar of 0.35 and 1.42 for predicting no change", "least_change_taken_as_resolved": "0.95 eV"}}}, "warnings": ["Nothing tests whether the two crystals would react, or whether this interface could be grown. Other faces, endings or oxygen contents can give very different values."], "caution": "Some of these results are doubtful; see the notes after them.", "substrate": {"formula": "ScVO4", "space_group": "I4_1/amd", "lattice_lengths_A": [6.775, 6.775, 6.118], "face": "(100)", "cells_in_the_ending": 1, "outer_planes_before_relaxing": "O₂, Sc₂V₂O₄ at 1.3 Å, O₂ at 2.6 Å", "hse06_gap_eV": 4.14, "r2scan_rvv10_gap_without_spin_orbit_coupling_eV": 2.99, "spin_orbit_coupling_included": false, "bare_ionisation_energy_eV": 8.79, "bare_electron_affinity_eV": 4.65}, "film": {"formula": "KAs", "space_group": "P2_12_12_1", "lattice_lengths_A": [6.401, 6.633, 11.551], "face": "(001)", "cells_in_the_ending": 1, "outer_planes_before_relaxing": "K, As at 1.2 Å, K at 1.5 Å, As at 2.1 Å", "note": "The lattice lengths are the unstrained crystal's, and the bare levels the strained film's.", "hse06_gap_eV": 1.35, "r2scan_rvv10_gap_without_spin_orbit_coupling_eV": 1.0, "spin_orbit_coupling_included": true, "bare_ionisation_energy_eV": 2.03, "bare_electron_affinity_eV": 0.69}, "fit": "1 cell of KAs(001) on 1 of ScVO₄(100), with [100] along [001], in 41.4 Å² and 104 atoms; the film is strained by +2.1% and −4.4% in the plane and +1.5% along its normal", "values": {"valence_offset_eV": 3.71, "conduction_offset_eV": 0.92, "work_of_separation_J_per_m2": 0.65, "shortest_distance_across_A": 2.59, "interface_dipole_eV": -3.04, "alignment": "staggered (type II), with the lower conduction edge in ScVO₄ and the higher valence edge in KAs"}, "standard_errors": {"valence_offset_eV": 0.2, "conduction_offset_eV": 0.2, "interface_dipole_eV": 0.2}, "definitions": {"valence_offset_eV": "The film's valence edge less the substrate's.", "conduction_offset_eV": "The film's conduction edge less the substrate's.", "work_of_separation_J_per_m2": "The energy to part the interface into two relaxed slabs, with the film still strained.", "shortest_distance_across_A": "The shortest distance between an atom of the substrate and one of the film.", "interface_dipole_eV": "How far joining raises the film's levels against the substrate's, from where a common vacuum level puts them.", "standard_errors": "Rough allowances for tied endings, a field in a slab, charge in r²SCAN's bands or a semimetal's gap on the k-mesh. They aren't statistical, and leave out the method's own error."}, "search": ["the learned potential PET-MAD, with D3's dispersion, relaxed 32 placings, and has a work of separation of 0.95 J/m² for this one", "ScVO₄ ends, before relaxing and in one cell of its face, in O₂, Sc₂V₂O₄ at 1.3 Å, O₂ at 2.6 Å", "KAs ends, before relaxing and in one cell of its face, in K, As at 1.2 Å, K at 1.5 Å, As at 2.1 Å", "KAs is chiral, and the search may have laid it in either hand"], "other_endings": [], "bonding": "shortest distance across 2.59 Å (K–O, the film's atom first); contacts within 1.17 times their covalent radii and 0.7 Å of both atoms' shortest: K–O 12.1 per nm² at 2.59–2.93 Å", "structure": {"cell_A": [[6.118, 0.0, 0.0], [0.0, 6.775, 0.0], [0.0, 0.0, 57.6]], "symbols": "O O Sc Sc V V O O O O O O O O Sc Sc V V O O O O O O O O Sc Sc V V O O O O O O O O Sc Sc V V O O O O O O O O Sc Sc V V O O O O O O O O Sc Sc V V O O O O O O K As K As As K As K K As K As As K As K K As K As As K As K K As K As As K As K", "substrate_atoms": 72, "positions_from_the_learned_potential_A": [[4.9, 3.38, 7.04], [5.81, 6.77, 7.04], [1.47, 6.77, 8.36], [3.13, 3.38, 8.36], [6.1, 3.39, 8.19], [4.61, 6.77, 8.19], [1.12, 2.09, 8.14], [3.47, 1.29, 8.14], [1.12, 4.68, 8.14], [3.47, 5.48, 8.14], [5.66, 6.77, 9.57], [5.05, 3.39, 9.57], [1.95, 6.77, 10.36], [2.64, 3.39, 10.36], [4.61, 3.39, 11.63], [6.1, 6.77, 11.64], [3.06, 6.77, 11.66], [1.53, 3.39, 11.66], [4.15, 5.47, 11.66], [0.44, 4.69, 11.66], [4.15, 1.31, 11.66], [0.44, 2.08, 11.66], [2.62, 3.39, 12.96], [1.97, 0.0, 12.96], [5.02, 3.39, 13.73], [5.68, 0.0, 13.73], [1.53, 0.0, 15.04], [3.06, 3.39, 15.04], [0.0, 3.39, 15.04], [4.59, 0.0, 15.04], [1.09, 2.08, 15.04], [3.5, 1.31, 15.04], [1.09, 4.7, 15.04], [3.5, 5.47, 15.04], [5.68, 0.0, 16.35], [5.02, 3.39, 16.35], [1.97, 0.0, 17.12], [2.62, 3.39, 17.12], [4.59, 3.39, 18.42], [0.0, 0.0, 18.42], [3.06, 0.0, 18.42], [1.53, 3.39, 18.42], [4.15, 5.47, 18.42], [0.44, 4.7, 18.42], [4.15, 1.31, 18.42], [0.44, 2.08, 18.42], [2.62, 3.39, 19.73], [1.97, 0.0, 19.73], [5.02, 3.39, 20.5], [5.68, 0.0, 20.5], [1.55, 0.01, 21.74], [3.04, 3.39, 21.74], [0.0, 3.39, 21.79], [4.58, 0.0, 21.79], [1.09, 2.09, 21.8], [3.49, 1.3, 21.8], [1.08, 4.7, 21.81], [3.5, 5.47, 21.82], [5.68, 0.02, 23.12], [5.01, 3.37, 23.11], [1.98, 0.01, 23.92], [2.59, 3.38, 23.93], [4.52, 3.41, 25.03], [0.07, 6.77, 25.05], [3.05, 6.76, 25.26], [1.54, 3.38, 25.28], [4.2, 5.49, 25.28], [0.4, 4.67, 25.34], [4.14, 1.32, 25.42], [0.43, 2.06, 25.34], [2.7, 3.46, 26.49], [1.92, 6.69, 26.51], [5.19, 4.87, 50.56], [2.17, 5.18, 49.44], [0.74, 1.33, 49.06], [3.72, 0.16, 48.58], [0.62, 4.39, 47.71], [3.66, 3.21, 47.19], [5.27, 6.16, 46.81], [2.22, 6.34, 45.63], [0.17, 2.9, 44.81], [3.22, 2.71, 43.62], [4.87, 6.57, 43.24], [1.78, 0.98, 42.66], [4.84, 3.5, 41.9], [1.8, 4.68, 41.32], [0.17, 1.76, 40.94], [3.23, 1.57, 39.75], [5.29, 4.96, 38.94], [2.23, 5.17, 37.75], [0.59, 1.3, 37.37], [3.68, 0.12, 36.78], [0.62, 4.36, 36.04], [3.65, 3.19, 35.45], [5.29, 6.09, 35.07], [2.23, 6.3, 33.88], [0.2, 3.12, 32.97], [3.23, 2.78, 31.96], [4.81, 6.64, 31.41], [1.72, 1.03, 31.04], [4.75, 3.62, 30.22], [1.67, 4.93, 28.67], [0.19, 1.95, 29.37], [3.26, 1.59, 28.18]], "relaxed_positions_A": [[4.9, 3.38, 7.04], [5.81, 6.77, 7.04], [1.47, 6.77, 8.36], [3.13, 3.38, 8.36], [6.1, 3.39, 8.19], [4.61, 6.77, 8.19], [1.12, 2.09, 8.14], [3.47, 1.29, 8.14], [1.12, 4.68, 8.14], [3.47, 5.48, 8.14], [5.66, 6.77, 9.57], [5.05, 3.39, 9.57], [1.95, 6.77, 10.36], [2.64, 3.39, 10.36], [4.61, 3.39, 11.63], [6.1, 6.77, 11.64], [3.06, 6.77, 11.66], [1.53, 3.39, 11.66], [4.15, 5.47, 11.66], [0.44, 4.69, 11.66], [4.15, 1.31, 11.66], [0.44, 2.08, 11.66], [2.62, 3.39, 12.96], [1.97, 0.0, 12.96], [5.02, 3.39, 13.73], [5.68, 0.0, 13.73], [1.53, 0.0, 15.04], [3.06, 3.39, 15.04], [0.0, 3.39, 15.04], [4.59, 0.0, 15.04], [1.09, 2.08, 15.04], [3.5, 1.31, 15.04], [1.09, 4.7, 15.04], [3.5, 5.47, 15.04], [5.68, 0.0, 16.35], [5.02, 3.39, 16.35], [1.97, 0.0, 17.12], [2.62, 3.39, 17.12], [4.59, 3.39, 18.42], [0.0, 0.0, 18.42], [3.06, 0.0, 18.42], [1.53, 3.39, 18.42], [4.15, 5.47, 18.42], [0.44, 4.7, 18.42], [4.15, 1.31, 18.42], [0.44, 2.08, 18.42], [2.62, 3.39, 19.73], [1.97, 0.0, 19.73], [5.02, 3.39, 20.5], [5.68, 0.0, 20.5], [1.54, 0.0, 21.79], [3.04, 3.38, 21.8], [0.0, 3.39, 21.8], [4.58, -0.0, 21.8], [1.1, 2.08, 21.81], [3.49, 1.3, 21.81], [1.09, 4.7, 21.82], [3.5, 5.46, 21.82], [5.7, 0.01, 23.12], [5.0, 3.37, 23.11], [1.98, -0.0, 23.91], [2.6, 3.39, 23.92], [4.56, 3.4, 25.07], [0.06, 6.76, 25.07], [3.05, 6.75, 25.26], [1.56, 3.37, 25.28], [4.22, 5.48, 25.27], [0.4, 4.66, 25.35], [4.16, 1.3, 25.41], [0.45, 2.05, 25.31], [2.75, 3.45, 26.48], [1.91, 6.68, 26.5], [5.15, 4.89, 50.51], [2.13, 5.2, 49.4], [0.7, 1.35, 49.01], [3.68, 0.18, 48.53], [0.58, 4.41, 47.66], [3.62, 3.23, 47.15], [5.23, 6.17, 46.76], [2.18, 6.36, 45.59], [0.13, 2.92, 44.77], [3.18, 2.73, 43.57], [4.83, 6.59, 43.2], [1.74, 0.99, 42.61], [4.8, 3.52, 41.86], [1.76, 4.7, 41.27], [0.12, 1.78, 40.89], [3.19, 1.58, 39.7], [5.25, 4.98, 38.9], [2.19, 5.19, 37.71], [0.55, 1.32, 37.33], [3.64, 0.13, 36.74], [0.57, 4.38, 35.99], [3.61, 3.21, 35.4], [5.25, 6.11, 35.02], [2.19, 6.32, 33.84], [0.15, 3.12, 32.97], [3.18, 2.86, 31.84], [4.8, 6.65, 31.46], [1.7, 1.07, 30.97], [4.76, 3.67, 30.12], [1.68, 4.93, 28.72], [0.16, 1.95, 29.28], [3.25, 1.55, 28.18]], "largest_force_eV_per_A": 0.052}, "notes_on_the_results": {"warnings": ["In r²SCAN's narrower gaps the two crystals' bands overlap, so charge that passes between them may make the offsets too small."]}, "run_times": ["structure search with the learned potential PET-MAD and D3 (104 atoms): 167 s on 16 vCPUs (Intel Xeon).", "r²SCAN+rVV10 potentials and edges of a bulk crystal in our DFT code, 2 runs (12 to 16 atoms): 7 to 16 s each on 16 vCPUs (AMD EPYC, Intel Xeon).", "HSE06 band edges of a bulk crystal in our DFT code, 2 runs (12 to 16 atoms): 10 to 13 s each on 16 vCPUs (AMD EPYC).", "r²SCAN+rVV10 relaxation of a slab in our DFT code, 3 runs (32 to 104 atoms): 47 to 296 s each on 16 vCPUs (AMD EPYC).", "r²SCAN+rVV10 single point of a slab in our DFT code, 3 runs (32 to 104 atoms): 23 to 136 s each on 16 vCPUs (AMD EPYC, Intel Xeon)."]}